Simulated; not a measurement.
{"formula": "SrGaSbO", "space_group": "P6_3mc", "property": "phonon spectrum", "method": {"name": "harmonic phonons by finite displacements in r²SCAN", "program": "The DFT code for the forces and phonopy 4.13 for the interpolation, with our own scripts for the force constants and sums", "known_error": "In our tests of r²SCAN on insulators without moments, the highest optical frequency at Γ, without any longitudinal shift, was typically 1.3% from the measured one (91 crystals) and the entropy at 298 K 1.2% (62), with nine in ten within about 6 and 4%, but one soft polar mode was 30% too low."}, "notes": ["The force constants are from frozen waves at 4 distinct wavevectors, on a superlattice that is at least 8 Å across.", "The LO–TO splitting is from Born charges and ε∞ found by perturbation theory with r²SCAN.", "On a superlattice under 10 Å across the displacements may be off by 5% or more, since it has few of the long waves on which they rest.", "The sums over the modes are given whether or not the crystal survives to each temperature, and leave out anharmonicity and thermal expansion.", "An instability between the calculated wavevectors could be missed, as could a weak one to a uniform strain.", "The Debye temperature is that of a Debye spectrum with the same mean frequency, and can lie far from the usual one, which rests on the sound waves.", "The dispersion's lines are in the reciprocal axes of the conventional cell, and run from Γ up to the wave that doubles the primitive cell. A point with * is interpolated, which is least sure for the lowest branches, and can make a real mode imaginary. At ζ = 0 the longitudinal modes have their shift for that direction. On a superlattice under 10 Å across, a low mode with * can be off by half or more, as one was in our test of HfVGe.", "The values leave out spin–orbit coupling.", "The remaining notes are on the crystal's structure and ground state.", "The gap in r²SCAN is typically 20 to 30% too narrow, by our tests.", "With spin–orbit coupling a gap in r²SCAN is usually too narrow, so it needn't be nearer the real one than the gap without."], "caution": "The crystal's structure or ground state is in some doubt; see the notes after the results.", "values": {"has_imaginary_modes": false, "highest_frequency_cm-1": 619, "optical_frequencies_at_gamma_cm-1": [44, 44, 76, 76, 79, 88, 88, 129, 136, 196, 204, 205, 205, 205, 205, 282, 282, 287, 287, 555, 619], "frequencies_at_zone_boundary_cm-1": {"A": [29, 29, 29, 29, 51, 51, 83, 83, 83, 83, 151, 151, 202, 202, 205, 205, 205, 205, 284, 284, 284, 284, 619, 619], "M": [52, 59, 74, 88, 93, 100, 102, 110, 112, 116, 152, 158, 198, 199, 199, 203, 207, 211, 272, 274, 326, 346, 540, 543], "L": [55, 55, 80, 80, 99, 99, 106, 106, 114, 114, 155, 155, 199, 199, 202, 202, 207, 207, 273, 273, 337, 337, 541, 541]}, "dispersion_cm-1": {"(ζ, 0, 0)": {"ζ = 0": [0, 0, 0, 44, 44, 76, 76, 79, 88, 91, 129, 136, 196, 204, 205, 205, 205, 213, 282, 287, 287, 325, 555, 619], "ζ = 1/8*": [23, 28, 45, 49, 59, 66, 81, 90, 102, 103, 126, 126, 184, 192, 204, 205, 215, 217, 281, 285, 305, 329, 552, 592], "ζ = 1/4*": [42, 48, 54, 67, 77, 89, 93, 96, 113, 119, 126, 130, 181, 188, 201, 203, 215, 221, 277, 280, 322, 337, 547, 559], "ζ = 3/8*": [50, 55, 69, 83, 85, 99, 103, 106, 111, 120, 143, 148, 192, 195, 199, 200, 211, 216, 274, 276, 326, 344, 543, 544], "ζ = 1/2": [52, 59, 74, 88, 93, 100, 102, 110, 112, 116, 152, 158, 198, 199, 199, 203, 207, 211, 272, 274, 326, 346, 540, 543]}, "(ζ, ζ, 0)": {"ζ = 0": [0, 0, 0, 44, 44, 76, 76, 79, 88, 91, 129, 136, 196, 204, 205, 205, 205, 213, 282, 287, 287, 325, 555, 619], "ζ = 1/6*": [56, 59, 63, 68, 76, 92, 102, 102, 110, 118, 131, 133, 183, 188, 202, 203, 214, 219, 280, 282, 322, 336, 545, 552], "ζ = 1/4*": [74, 79, 80, 84, 89, 95, 104, 111, 125, 127, 144, 145, 193, 195, 201, 202, 207, 210, 286, 289, 316, 331, 541, 543], "ζ = 1/3*": [83, 83, 85, 87, 99, 99, 107, 107, 137, 141, 141, 145, 195, 195, 199, 200, 207, 207, 301, 301, 311, 311, 539, 542], "ζ = 1/2": [52, 59, 74, 88, 93, 100, 102, 110, 112, 116, 152, 158, 198, 199, 199, 203, 207, 211, 272, 274, 326, 346, 540, 543]}, "(0, 0, ζ)": {"ζ = 0": [0, 0, 0, 44, 44, 76, 76, 79, 88, 88, 136, 161, 200, 204, 205, 205, 205, 205, 282, 282, 287, 287, 619, 619], "ζ = 1/8*": [8, 8, 13, 43, 43, 77, 77, 77, 87, 87, 137, 160, 201, 203, 205, 205, 205, 205, 282, 282, 287, 287, 619, 619], "ζ = 1/4*": [15, 15, 26, 39, 39, 70, 78, 78, 86, 86, 141, 158, 201, 203, 205, 205, 205, 205, 283, 283, 286, 286, 619, 619], "ζ = 3/8*": [22, 22, 34, 34, 39, 61, 81, 81, 85, 85, 146, 155, 202, 203, 205, 205, 205, 205, 284, 284, 285, 285, 619, 619], "ζ = 1/2": [29, 29, 29, 29, 51, 51, 83, 83, 83, 83, 151, 151, 202, 202, 205, 205, 205, 205, 284, 284, 284, 284, 619, 619]}}, "density_of_states": {"bin_width_cm-1": 40, "percent_of_modes": [1, 14, 24, 11, 10, 15, 3, 7, 7, 0, 0, 0, 0, 7, 1, 0]}, "mean_frequency_cm-1": 195, "mean_frequency_by_element_cm-1": {"Sr": 118, "Ga": 184, "Sb": 121, "O": 356}, "debye_temperature_of_the_mean_frequency_K": 373, "widest_gap_cm-1": 193, "branch_groups": [{"branches": 12, "range_cm-1": [0, 161], "kinetic_energy_percent": {"Sr": 46, "Sb": 36, "Ga": 15}}, {"branches": 6, "range_cm-1": [179, 221], "kinetic_energy_percent": {"Ga": 62, "Sb": 27}}, {"branches": 4, "range_cm-1": [272, 346], "kinetic_energy_percent": {"O": 92}}, {"branches": 2, "range_cm-1": [539, 619], "kinetic_energy_percent": {"O": 85, "Ga": 15}}], "zero_point_energy_meV_per_atom": 36.2, "vibrational_free_energy_meV_per_atom": {"50 K": 36, "100 K": 31, "200 K": 12, "298 K": -17, "600 K": -150, "1000 K": -384}, "vibrational_entropy_J_per_K_mol_atoms": {"50 K": 4.2, "100 K": 12.0, "200 K": 24.5, "298 K": 33.1, "600 K": 49.7, "1000 K": 62.2}, "isochoric_heat_capacity_J_per_K_mol_atoms": {"50 K": 7.7, "100 K": 14.9, "200 K": 20.7, "298 K": 22.7, "600 K": 24.3, "1000 K": 24.7}, "isochoric_specific_heat_at_298_K_J_per_g_K": 0.307, "mean_on_site_force_constant_N_per_m": {"Sr": 83, "Ga": 184, "Sb": 128, "O": 137}, "rms_displacement_along_one_axis_at_298_K_Å": {"Sr": 0.1, "Ga": 0.099, "Sb": 0.096, "O": 0.104}, "rms_displacement_along_one_axis_at_0_K_Å": {"Sr": 0.043, "Ga": 0.043, "Sb": 0.038, "O": 0.061}, "rms_displacement_by_axis_at_298_K_Å": {"Sr": {"c": 0.103, "perpendicular to c": 0.098}, "Ga": {"c": 0.096, "perpendicular to c": 0.1}, "Sb": {"c": 0.091, "perpendicular to c": 0.098}, "O": {"c": 0.097, "perpendicular to c": 0.108}}}, "structure": {"cell": {"a": 4.216, "c": 12.336}, "sites": [["Sr", "2b", "1/3", "2/3", 0], ["Ga", "2a", 0, 0, 0.2012], ["Sb", "2b", "1/3", "2/3", 0.2857], ["O", "2a", 0, 0, 0.0501]], "relaxed_in": "r²SCAN", "starting_structure": "a guess, made by putting other elements into another crystal's structure, and relaxing or resizing it with learned potentials"}, "ground_state": {"method": "r²SCAN", "program": "dft", "energy_above_hull_meV_per_atom": 7, "magnetic_order": "none"}, "notes_on_the_results": {"notes": ["The optical frequencies at Γ are without the shift of the longitudinal modes, which takes none above the highest.", "The zone's boundary is listed only where a wave doubles the cell. The softest mode there has 42% of its kinetic energy on Sb, 28% on Sr and 24% on Ga, and moves the atoms mostly perpendicular to c.", "The remaining notes are on the crystal's structure and ground state.", "The crystal lies 7 meV per atom above another structure of this formula, one from our own calculations in space group R3m."]}, "run_times": {"this_property": ["r²SCAN single point (8 atoms, 256 k-points): 13 s on 4 vCPUs (AMD EPYC).", "r²SCAN single point, 28 runs: from 11 s (8 atoms, 256 k-points) to 30 s (16 atoms, 128 k-points) on 16 vCPUs (AMD EPYC), summing to 9.6 min.", "r²SCAN DFPT permittivity and Born charges with their ground state (8 atoms, 147 k-points, 720-point k-mesh for the density and further k-points of its own for the field's response): 62 s on 16 vCPUs (AMD EPYC).", "phonopy, phonon spectrum and thermal properties from given force constants (8 atoms): 2 s on 4 vCPUs (AMD EPYC).", "phonopy, phonon density of states from given force constants (8 atoms): 2 s on 4 vCPUs (AMD EPYC).", "phonopy, phonon dispersion from given force constants (8 atoms): 2 s on 4 vCPUs (AMD EPYC).", "Together these used 2.9 vCPU-hours."]}}